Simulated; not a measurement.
{"material": "I4/mmm TiGa₃(001) on Fm-3m CaF₂(110)", "family": "metals on semiconductors and insulators", "design": {"substrate": "CaF2", "film": "TiGa3", "fit": 1}, "method": "One abrupt interface between two stoichiometric slabs in vacuum, at 0 K, with the film strained to the substrate. Indices are on the axes of each space group's standard setting. Each crystal was relaxed beforehand in r²SCAN+rVV10 in VASP. The learned potential PET-MAD ranked its faces and endings, and with D3 chose the arrangement, and but for magnetic metals and some other magnets set the film's thinning and inner displacements and each slab's far face, which DFT holds as they are. r²SCAN+rVV10 in our DFT code (PAW, 480 eV, dipole correction) relaxed up to 6 Å on each side of the interface, and the same atoms of each slab alone, for up to three pairs of endings. The values are those of the pair with the highest work of separation less the cost of its two cuts, which is the potential's less what the bare slabs gain in DFT. Band edges are those of the unstrained bulk crystals in HSE06, plus any spin–orbit shift from r²SCAN in VASP, lined up by the atoms' potentials in each slab's middle, and followed to the interface along any field there.", "check_against_measurements": {"summary": "The barriers were compared with published measurements on 249 pairs, whatever face was measured and with a pair's two barriers related by its measured gap, and were 0.45 eV off for electrons and 0.53 for holes (root mean square), with the largest misses on wide gaps. Their differences between two substrates under one metal beat predicting none, though for electrons only narrowly without the gaps of over 5 eV, but those between two metals on one substrate didn't: they were 0.44 eV off against 0.38, though 70% of those measured at 0.2 eV or more had the right sign. The works were compared with those of 62 pairs, mostly from liquid drops on ceramics or glass and then raised by 28% (the median by which the solid metals' calculated surface energies exceed their liquids' measured surface tensions), and were 0.76 J/m² too high on average, most of all on nitrides, SiC and diamond, and their differences were worse than predicting none (1.04 against 0.54 J/m²). The dipole is unchecked. Where two metals' barriers were calculated to differ by 0.65 eV or more, the measured difference was typically a third of that, so a ranking of metals is the calculation's, and may not hold in real contacts. The 25 electron barriers that were calculated at 0.6 eV or less, with 1.5 eV or more for holes, were 0.5 eV too low on average. About a fifth of the library was added after this comparison: most of its magnets, ordered alloys and semimetals, every crystal of over 24 atoms, and those with Pr, Nd or a noble gas. Eleven electron barriers with those metals, seven of them Cr's, were then 0.77 eV off, or 0.43 without Cr on BN, which was 2.2 eV too low. Three more were stopped unfinished.", "properties": {"electron barrier": {"bar": "missed, with an error in a change of substrate of 0.63 eV, against a bar of 0.40 and 1.31 for predicting no change", "least_change_taken_as_resolved": "0.65 eV"}, "hole barrier": {"bar": "missed, with an error in a change of substrate of 0.80 eV, against a bar of 0.40 and 1.71 for predicting no change", "least_change_taken_as_resolved": "0.8 eV"}}, "failed": {"a barrier's change between two metals on one substrate": "an error of 0.44 eV, against a bar of 0.40 and 0.38 for predicting no change", "work of separation": "an error in a change of 1.04 J/m², against a bar of 0.45 and 0.54 for predicting no change"}}, "known_limit": "Against measurements of liquid metals on crystals with a gap, this method's works of separation did worse than predicting no change. They are those of ideal, clean faces, and can be many times the measured ones, above all on diamond, SiC and nitrides. Our DFT code often warns that a k-mesh, which is shifted off Γ, lacks the crystal's symmetry. For 107 bulk crystals with that warning, the HSE06 gaps were within 0.1 eV of VASP's. Its effect on the slabs is untested.", "warnings": ["Nothing tests how far the two crystals would react in time, or whether this interface could be grown. Other faces, endings or oxygen contents can give very different values."], "substrate": {"formula": "CaF2", "space_group": "Fm-3m", "lattice_lengths_A": [5.427, 5.427, 5.427], "face": "(110)", "cells_in_the_ending": 1, "outer_planes_before_relaxing": "CaF₂, CaF₂ at 1.9 Å", "on_the_relaxed_bare_face": "each element's outermost atom lies at a depth of 0.0 Å for F and 0.2 Å for Ca", "hse06_gap_eV": 9.49, "r2scan_rvv10_gap_without_spin_orbit_coupling_eV": 7.94, "spin_orbit_coupling_included": false, "bare_ionisation_energy_eV": 8.78, "bare_electron_affinity_eV": -0.71}, "film": {"formula": "TiGa3", "space_group": "I4/mmm", "lattice_lengths_A": [3.751, 3.751, 8.709], "face": "(001)", "cells_in_the_ending": 1, "outer_planes_before_relaxing": "TiGa, Ga₂ at 2.2 Å", "on_the_relaxed_bare_face": "each element's outermost atom lies at a depth of 0.0 Å for Ga and 0.4 Å for Ti", "note": "The lattice lengths are the unstrained crystal's, and the bare levels the strained film's.", "bare_work_function_eV": 4.36}, "fit": "3 cells of TiGa₃(001) on 2 of CaF₂(110), with [100] along [1-10], in 41.6 Å² and 96 atoms; the film is strained by +2.3% and −3.5% in the plane and +0.9% along its normal", "values": {"electron_barrier_eV": 2.42, "hole_barrier_eV": 7.08, "work_of_separation_J_per_m2": 0.73, "shortest_distance_across_A": 2.2, "interface_dipole_eV": 2.66}, "standard_errors": {}, "definitions": {"electron_barrier_eV": "The substrate's conduction edge less the Fermi level.", "hole_barrier_eV": "The Fermi level less the substrate's valence edge.", "work_of_separation_J_per_m2": "The energy to part the interface into two relaxed slabs, with the film still strained.", "shortest_distance_across_A": "The shortest distance between an atom of the substrate and one of the film.", "interface_dipole_eV": "How far joining raises the film's levels against the substrate's, from where a common vacuum level puts them."}, "search": ["the learned potential PET-MAD, with D3's dispersion, relaxed 32 placings of 2 pairs of endings, and has a work of separation of 1.31 J/m² for this one", "CaF₂ ends, before relaxing and in one cell of its face, in CaF₂, CaF₂ at 1.9 Å", "TiGa₃ ends, before relaxing and in one cell of its face, in TiGa, Ga₂ at 2.2 Å"], "other_endings": ["in the same DFT with TiGa₃ ending in Ga₂, TiGa at 2.2 Å, which ranks 0.32 J/m² behind: electron barrier 4.01 eV, hole barrier 5.48 eV, dipole +1.28 eV and work of separation 0.43 J/m², with a bare work function of 4.58 eV for TiGa₃ and Ga–F nearest across (its joined cell's furthest atom, of Ga, moved 0.29 Å)"], "bonding": "shortest distance across 2.20 Å (Ti–F, the film's atom first); contacts within 1.17 times their covalent radii and 0.7 Å of both atoms' shortest: Ti–F 7.2 per nm² at 2.20–2.50 Å, Ga–Ca 4.8 per nm² at 2.86–2.96 Å", "structure": {"cell_A": [[3.837, 0.0, 0.0], [0.0, 10.854, 0.0], [0.0, 0.0, 44.8]], "symbols": "Ca F F Ca F F Ca F F Ca F F Ca F F Ca F F Ca F F Ca F F Ca F F Ca F F Ca F F Ca F F Ca F F Ca F F Ca F F Ca F F Ca F F Ca F F Ca F F Ca F F Ga Ga Ti Ga Ga Ga Ti Ga Ga Ga Ti Ga Ga Ga Ti Ga Ga Ga Ti Ga Ga Ga Ti Ga Ga Ga Ti Ga Ga Ga Ti Ga Ga Ga Ti Ga", "substrate_atoms": 60, "positions_from_the_learned_potential_A": [[1.92, 2.71, 7.19], [0.0, 4.0, 7.01], [0.0, 1.43, 7.0], [0.0, 10.85, 8.86], [1.92, 1.35, 8.96], [1.92, 4.08, 8.96], [1.92, 2.71, 10.88], [0.0, 4.07, 10.84], [0.0, 1.35, 10.84], [0.0, 0.0, 12.77], [1.92, 1.36, 12.77], [1.92, 4.07, 12.77], [1.92, 2.71, 14.69], [0.0, 4.07, 14.69], [0.0, 1.36, 14.69], [0.0, 0.0, 16.61], [1.92, 1.36, 16.61], [1.92, 4.07, 16.61], [1.92, 2.71, 18.53], [0.0, 4.07, 18.53], [0.0, 1.36, 18.53], [3.84, 10.84, 20.4], [1.92, 1.32, 20.47], [1.92, 4.09, 20.42], [1.92, 2.73, 22.28], [3.84, 4.04, 22.22], [3.84, 1.36, 22.42], [3.84, 0.14, 24.29], [1.92, 1.54, 24.59], [1.92, 4.06, 24.06], [1.92, 8.14, 7.19], [0.0, 9.43, 7.01], [0.0, 6.85, 7.0], [0.0, 5.43, 8.86], [1.92, 6.78, 8.96], [1.92, 9.5, 8.96], [1.92, 8.14, 10.88], [0.0, 9.5, 10.84], [0.0, 6.78, 10.84], [0.0, 5.43, 12.77], [1.92, 6.78, 12.77], [1.92, 9.5, 12.77], [1.92, 8.14, 14.69], [0.0, 9.5, 14.69], [0.0, 6.78, 14.69], [0.0, 5.43, 16.61], [1.92, 6.78, 16.61], [1.92, 9.5, 16.61], [1.92, 8.14, 18.53], [0.0, 9.5, 18.53], [0.0, 6.78, 18.53], [0.0, 5.44, 20.36], [1.92, 6.81, 20.56], [1.92, 9.48, 20.58], [1.92, 8.14, 22.47], [3.84, 9.49, 22.59], [0.0, 6.82, 22.5], [3.84, 5.26, 24.12], [1.92, 6.53, 24.67], [1.92, 9.69, 24.7], [3.82, 2.4, 37.8], [1.9, 4.21, 37.73], [1.9, 2.4, 35.48], [3.82, 4.21, 35.61], [1.9, 4.21, 33.37], [3.82, 2.4, 33.37], [3.82, 4.21, 31.16], [1.91, 2.41, 31.25], [3.83, 2.44, 29.01], [1.91, 4.22, 28.95], [1.92, 6.09, 26.82], [3.84, 4.18, 26.89], [3.82, 9.64, 37.8], [1.9, 0.6, 37.73], [1.9, 9.63, 35.48], [3.82, 0.59, 35.61], [1.9, 0.59, 33.37], [3.82, 9.64, 33.37], [3.82, 0.6, 31.17], [1.91, 9.63, 31.27], [3.83, 9.59, 29.06], [1.91, 0.58, 29.06], [1.91, 2.32, 26.7], [3.83, 0.56, 27.15], [3.82, 6.02, 37.8], [1.9, 7.83, 37.73], [1.9, 6.02, 35.48], [3.82, 7.82, 35.61], [1.9, 7.83, 33.37], [3.82, 6.02, 33.37], [3.82, 7.81, 31.19], [1.9, 6.01, 31.21], [3.83, 6.02, 28.98], [1.91, 7.82, 29.02], [1.92, 9.62, 26.87], [3.84, 7.86, 26.87]], "relaxed_positions_A": [[1.92, 2.71, 7.19], [0.0, 4.0, 7.01], [0.0, 1.43, 7.0], [0.0, 10.85, 8.86], [1.92, 1.35, 8.96], [1.92, 4.08, 8.96], [1.92, 2.71, 10.88], [0.0, 4.07, 10.84], [0.0, 1.35, 10.84], [0.0, 0.0, 12.77], [1.92, 1.36, 12.77], [1.92, 4.07, 12.77], [1.92, 2.71, 14.69], [0.0, 4.07, 14.69], [0.0, 1.36, 14.69], [0.0, 0.0, 16.61], [1.92, 1.36, 16.61], [1.92, 4.07, 16.61], [1.92, 2.71, 18.53], [0.0, 4.07, 18.53], [0.0, 1.36, 18.53], [3.84, 10.82, 20.45], [1.92, 1.32, 20.42], [1.92, 4.1, 20.37], [1.92, 2.74, 22.28], [3.84, 4.02, 22.16], [3.84, 1.36, 22.34], [3.84, 0.16, 24.23], [1.92, 1.58, 24.48], [1.92, 4.16, 23.93], [1.92, 8.14, 7.19], [0.0, 9.43, 7.01], [0.0, 6.85, 7.0], [0.0, 5.43, 8.86], [1.92, 6.78, 8.96], [1.92, 9.5, 8.96], [1.92, 8.14, 10.88], [0.0, 9.5, 10.84], [0.0, 6.78, 10.84], [0.0, 5.43, 12.77], [1.92, 6.78, 12.77], [1.92, 9.5, 12.77], [1.92, 8.14, 14.69], [0.0, 9.5, 14.69], [0.0, 6.78, 14.69], [0.0, 5.43, 16.61], [1.92, 6.78, 16.61], [1.92, 9.5, 16.61], [1.92, 8.14, 18.53], [0.0, 9.5, 18.53], [0.0, 6.78, 18.53], [0.0, 5.46, 20.4], [1.92, 6.82, 20.48], [1.92, 9.48, 20.52], [1.92, 8.14, 22.54], [3.84, 9.52, 22.49], [0.0, 6.83, 22.35], [3.84, 5.34, 24.05], [1.92, 6.65, 24.36], [1.92, 9.74, 24.54], [3.84, 2.38, 37.75], [1.92, 4.19, 37.68], [1.92, 2.37, 35.44], [3.84, 4.18, 35.57], [1.92, 4.19, 33.32], [3.84, 2.38, 33.32], [3.84, 4.18, 31.09], [1.92, 2.39, 31.18], [3.84, 2.42, 28.93], [1.92, 4.21, 28.87], [1.92, 6.08, 26.8], [3.84, 4.16, 26.77], [3.84, 9.62, 37.75], [1.92, 0.57, 37.68], [1.92, 9.61, 35.44], [3.84, 0.57, 35.57], [1.92, 0.57, 33.32], [3.84, 9.61, 33.32], [3.84, 0.58, 31.11], [1.92, 9.61, 31.18], [3.84, 9.55, 28.95], [1.92, 0.56, 28.97], [1.92, 2.32, 26.55], [3.84, 0.55, 27.07], [3.84, 6.0, 37.75], [1.92, 7.81, 37.68], [1.92, 5.99, 35.44], [3.84, 7.8, 35.57], [1.92, 7.81, 33.32], [3.84, 6.0, 33.32], [3.84, 7.8, 31.11], [1.92, 5.99, 31.17], [3.84, 6.02, 28.91], [1.92, 7.79, 28.92], [1.92, 9.59, 26.73], [3.84, 7.85, 26.63]], "largest_force_eV_per_A": 0.039}, "run_times": ["structure search with the learned potential PET-MAD and D3 (96 atoms): 193 s on 16 vCPUs (AMD EPYC).", "r²SCAN+rVV10 potentials and edges of a bulk crystal in our DFT code (3 atoms): 9 s on 16 vCPUs (Intel Xeon).", "HSE06 band edges of a bulk crystal in our DFT code (3 atoms): 5 s on 16 vCPUs (Intel Xeon).", "r²SCAN+rVV10 relaxation of a slab in our DFT code (96 atoms): 412 s on 16 vCPUs (AMD EPYC).", "r²SCAN+rVV10 single point of a slab in our DFT code, 5 runs (36 to 96 atoms): 39 to 384 s each on 16 vCPUs (AMD EPYC, Intel Xeon).", "r²SCAN+rVV10 relaxation of a slab in our DFT code, 4 runs (36 to 96 atoms): 59 to 653 s each on 16 vCPUs (Intel Xeon)."]}